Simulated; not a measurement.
{"material": "P4₂/mnm GeO₂(110) on Pnma LaLuO₃(001)", "family": "junctions of semiconductors and insulators", "design": {"substrate": "LaLuO3", "film": "GeO2", "fit": 1}, "method": "One abrupt interface between two stoichiometric slabs in vacuum, at 0 K, with the film strained to the substrate. Indices are on the axes of each space group's standard setting. Each crystal was relaxed beforehand in r²SCAN+rVV10 in VASP. The learned potential PET-MAD ranked its faces and endings, and with D3 chose the arrangement, and but for magnetic metals and some other magnets set the film's thinning and inner displacements and each slab's far face, which DFT holds as they are. r²SCAN+rVV10 in our DFT code (PAW, 480 eV, dipole correction) relaxed up to 6 Å on each side of the interface, and the same atoms of each slab alone, for up to three pairs of endings. The values are those of the pair with the highest work of separation less the cost of its two cuts, which is the potential's less what the bare slabs gain in DFT. Band edges are those of the unstrained bulk crystals in HSE06, plus any spin–orbit shift from r²SCAN in VASP, lined up by the atoms' potentials in each slab's middle, and followed to the interface along any field there.", "check_against_measurements": {"summary": "The valence offsets were compared with published measurements on 103 pairs, whatever face was measured, and the conduction offsets on 40, many of them derived from measured gaps. They were 0.91 and 0.93 eV off (root mean square). Half of the valence offsets were within 0.38 eV, but 19 missed by over 1 eV, and the worst by 3.9 eV. Sorted afterwards, those with a face that is said to be made neutral by a partly filled plane, or with a warning of a field, did no better than predicting no change, and those with a gap of over 6 eV were about 1.2 eV off. The work and the dipole are unchecked. About a fifth of the library was added after this comparison: most of its magnets, ordered alloys and semimetals, every crystal of over 24 atoms, and those with Pr, Nd or a noble gas.", "properties": {"valence offset": {"bar": "missed, with a mean error in a change of 0.92 eV, against a bar of 0.35 and 1.76 for predicting no change", "least_change_taken_as_resolved": "0.95 eV"}, "conduction offset": {"bar": "missed, with a mean error in a change of 0.70 eV, against a bar of 0.35 and 1.42 for predicting no change", "least_change_taken_as_resolved": "0.95 eV"}}}, "known_limit": "Where our DFT code holds a lanthanide's 4f shell in the core, it uses pslibrary's PAW files with an added f projector. That projector was set by agreement with VASP, so a repeat in VASP isn't wholly independent.", "warnings": ["The 4f electrons of Lu are held in the core, as for a trivalent atom, by pslibrary's PAW files with an added f projector that was set by agreement with VASP.", "Nothing tests how far the two crystals would react in time, or whether this interface could be grown. Other faces, endings or oxygen contents can give very different values."], "substrate": {"formula": "LaLuO3", "space_group": "Pnma", "lattice_lengths_A": [5.956, 8.295, 5.778], "face": "(001)", "cells_in_the_ending": 1, "outer_planes_before_relaxing": "O₂, O at 0.5 Å, La₂Lu₂ at 1.1 Å, O at 1.8 Å", "on_the_relaxed_bare_face": "each element's outermost atom lies at a depth of 0.0 Å for O, 0.7 Å for La and 0.9 Å for Lu", "hse06_gap_eV": 6.56, "r2scan_rvv10_gap_without_spin_orbit_coupling_eV": 5.11, "spin_orbit_coupling_included": true, "bare_ionisation_energy_eV": 6.12, "bare_electron_affinity_eV": -0.43}, "film": {"formula": "GeO2", "space_group": "P4_2/mnm", "lattice_lengths_A": [4.4, 4.4, 2.875], "face": "(110)", "cells_in_the_ending": 1, "outer_planes_before_relaxing": "O, Ge₂O₂ at 1.2 Å, O at 2.4 Å", "on_the_relaxed_bare_face": "each element's outermost atom lies at a depth of 0.0 Å for O and 1.1 Å for Ge", "note": "The lattice lengths are the unstrained crystal's, and the bare levels the strained film's.", "hse06_gap_eV": 3.75, "r2scan_rvv10_gap_without_spin_orbit_coupling_eV": 2.51, "spin_orbit_coupling_included": true, "bare_ionisation_energy_eV": 9.66, "bare_electron_affinity_eV": 5.91}, "fit": "3 cells of GeO₂(110) on 1 of LaLuO₃(001), with [1-10] along [100], in 49.4 Å² and 178 atoms; the film is strained by −3.8% and −4.3% in the plane and +1.4% along its normal", "values": {"valence_offset_eV": -0.77, "conduction_offset_eV": -3.58, "work_of_separation_J_per_m2": 2.64, "shortest_distance_across_A": 1.8, "interface_dipole_eV": 2.76, "alignment": "staggered (type II), with the lower conduction edge in GeO₂ and the higher valence edge in LaLuO₃"}, "standard_errors": {}, "definitions": {"valence_offset_eV": "The film's valence edge less the substrate's.", "conduction_offset_eV": "The film's conduction edge less the substrate's.", "work_of_separation_J_per_m2": "The energy to part the interface into two relaxed slabs, with the film still strained.", "shortest_distance_across_A": "The shortest distance between an atom of the substrate and one of the film.", "interface_dipole_eV": "How far joining raises the film's levels against the substrate's, from where a common vacuum level puts them."}, "search": ["the learned potential PET-MAD, with D3's dispersion, relaxed 32 placings, and has a work of separation of 2.69 J/m² for this one", "LaLuO₃ ends, before relaxing and in one cell of its face, in O₂, O at 0.5 Å, La₂Lu₂ at 1.1 Å, O at 1.8 Å", "GeO₂ ends, before relaxing and in one cell of its face, in O, Ge₂O₂ at 1.2 Å, O at 2.4 Å"], "other_endings": [], "bonding": "shortest distance across 1.80 Å (Ge–O, the film's atom first); contacts within 1.17 times their covalent radii and 0.7 Å of both atoms' shortest: Ge–O 4.0 per nm² at 1.80 Å, O–Lu 4.0 per nm² at 2.36 Å, O–La 8.1 per nm² at 2.50–3.07 Å", "structure": {"cell_A": [[5.956, 0.0, 0.0], [0.0, 8.295, 0.0], [0.0, 0.0, 51.84]], "symbols": "O O O La Lu Lu La O O O O O O La Lu Lu La O O O O O O La Lu Lu La O O O O O O La Lu Lu La O O O O O O La Lu Lu La O O O O O O La Lu Lu La O O O O O O La Lu Lu La O O O O Ge Ge O O O O Ge Ge O O O O Ge Ge O O O O Ge Ge O O O O Ge Ge O O O O Ge Ge O O O O Ge Ge O O O O Ge Ge O O O O Ge Ge O O O O Ge Ge O O O O Ge Ge O O O O Ge Ge O O O O Ge Ge O O O O Ge Ge O O O O Ge Ge O O O O Ge Ge O O O O Ge Ge O O O O Ge Ge O O O", "substrate_atoms": 70, "positions_from_the_learned_potential_A": [[2.16, 3.97, 6.75], [2.16, 0.17, 6.75], [0.39, 6.22, 7.14], [3.18, 2.07, 7.5], [0.2, 8.27, 7.62], [0.2, 4.17, 7.62], [2.84, 6.22, 7.33], [5.61, 2.07, 7.83], [4.22, 4.7, 8.68], [4.22, 7.74, 8.68], [1.04, 4.44, 9.5], [1.04, 7.99, 9.5], [2.7, 2.07, 9.76], [5.63, 6.22, 10.32], [3.0, 8.28, 10.42], [3.0, 4.16, 10.42], [0.31, 2.07, 10.55], [3.26, 6.22, 11.13], [4.75, 3.59, 11.6], [4.75, 0.56, 11.6], [1.8, 3.64, 12.2], [1.8, 0.51, 12.2], [0.28, 6.22, 12.66], [3.27, 2.07, 13.25], [0.0, 0.0, 13.33], [0.0, 4.15, 13.33], [2.69, 6.22, 13.41], [5.67, 2.07, 14.01], [4.15, 4.66, 14.46], [4.15, 7.78, 14.46], [1.18, 4.66, 15.09], [1.18, 7.78, 15.09], [2.7, 2.07, 15.55], [5.67, 6.22, 16.14], [2.98, 0.0, 16.22], [2.98, 4.15, 16.22], [0.29, 2.07, 16.3], [3.26, 6.22, 16.9], [4.78, 3.64, 17.35], [4.78, 0.51, 17.35], [1.8, 3.64, 17.98], [1.8, 0.51, 17.98], [0.28, 6.22, 18.44], [3.27, 2.07, 19.03], [0.0, 0.0, 19.11], [0.0, 4.15, 19.11], [2.69, 6.22, 19.19], [5.67, 2.07, 19.78], [4.15, 4.66, 20.24], [4.15, 7.78, 20.24], [1.25, 4.68, 20.8], [1.25, 7.76, 20.8], [2.71, 2.07, 21.36], [5.67, 6.22, 21.93], [3.0, 8.29, 22.0], [3.0, 4.15, 22.0], [0.25, 2.07, 22.16], [3.2, 6.22, 22.66], [5.0, 3.96, 22.9], [5.0, 0.18, 22.9], [1.91, 3.67, 23.87], [1.91, 0.47, 23.87], [0.35, 6.22, 24.23], [3.07, 2.07, 25.08], [5.93, 8.29, 24.86], [5.93, 4.15, 24.86], [2.69, 6.22, 24.9], [5.31, 2.07, 24.81], [4.15, 4.66, 25.98], [4.15, 7.78, 25.98], [4.21, 7.6, 45.09], [1.24, 7.6, 43.61], [4.22, 0.69, 43.99], [0.12, 0.69, 43.95], [2.35, 0.69, 43.94], [4.22, 7.6, 42.59], [1.23, 7.6, 41.82], [4.21, 7.6, 40.72], [1.24, 0.69, 40.56], [3.04, 0.68, 40.64], [5.39, 0.68, 40.63], [1.24, 7.6, 39.38], [4.21, 7.6, 38.7], [1.24, 7.6, 37.47], [4.22, 0.69, 37.47], [0.07, 0.68, 37.47], [2.4, 0.69, 37.46], [4.22, 7.6, 36.23], [1.24, 7.6, 35.55], [4.22, 7.6, 34.31], [1.24, 0.69, 34.31], [3.05, 0.68, 34.31], [5.38, 0.69, 34.31], [1.24, 7.6, 33.07], [4.21, 7.6, 32.39], [1.24, 7.6, 31.17], [4.21, 0.65, 31.22], [0.07, 0.68, 31.13], [2.4, 0.69, 31.14], [4.2, 7.63, 29.86], [1.26, 7.6, 29.21], [4.21, 7.62, 27.8], [1.27, 0.7, 27.99], [3.1, 0.77, 27.9], [5.39, 0.73, 27.91], [1.24, 7.62, 26.71], [4.21, 2.07, 45.09], [1.24, 2.07, 43.61], [4.22, 3.45, 43.99], [0.12, 3.45, 43.95], [2.35, 3.45, 43.94], [4.22, 2.07, 42.59], [1.23, 2.07, 41.82], [4.21, 2.07, 40.72], [1.24, 3.45, 40.56], [3.04, 3.45, 40.64], [5.39, 3.45, 40.63], [1.24, 2.07, 39.38], [4.21, 2.07, 38.7], [1.24, 2.07, 37.47], [4.22, 3.45, 37.47], [0.07, 3.45, 37.47], [2.4, 3.46, 37.46], [4.22, 2.07, 36.23], [1.24, 2.07, 35.55], [4.22, 2.07, 34.31], [1.24, 3.45, 34.31], [3.05, 3.45, 34.31], [5.38, 3.46, 34.31], [1.24, 2.07, 33.07], [4.21, 2.07, 32.39], [1.23, 2.07, 31.19], [4.21, 3.49, 31.22], [0.07, 3.45, 31.13], [2.4, 3.45, 31.14], [4.21, 2.07, 30.04], [1.24, 2.07, 29.25], [4.28, 2.07, 28.34], [1.27, 3.44, 27.99], [3.1, 3.36, 27.9], [5.39, 3.4, 27.91], [1.28, 2.07, 26.74], [4.21, 4.83, 45.09], [1.24, 4.83, 43.61], [4.22, 6.22, 43.99], [0.12, 6.22, 43.95], [2.35, 6.22, 43.94], [4.22, 4.83, 42.59], [1.23, 4.83, 41.82], [4.21, 4.83, 40.72], [1.24, 6.22, 40.56], [3.04, 6.22, 40.64], [5.39, 6.22, 40.63], [1.24, 4.83, 39.38], [4.21, 4.83, 38.7], [1.24, 4.83, 37.47], [4.22, 6.22, 37.47], [0.07, 6.21, 37.47], [2.4, 6.22, 37.46], [4.22, 4.83, 36.23], [1.24, 4.83, 35.55], [4.22, 4.83, 34.31], [1.24, 6.22, 34.31], [3.05, 6.21, 34.31], [5.38, 6.22, 34.31], [1.24, 4.83, 33.07], [4.21, 4.83, 32.39], [1.24, 4.83, 31.17], [4.21, 6.22, 31.07], [0.07, 6.22, 31.12], [2.4, 6.22, 31.13], [4.2, 4.8, 29.86], [1.26, 4.82, 29.21], [4.21, 4.81, 27.8], [1.21, 6.21, 27.98], [3.03, 6.21, 27.84], [5.36, 6.22, 27.92], [1.24, 4.81, 26.71]], "relaxed_positions_A": [[2.16, 3.97, 6.75], [2.16, 0.17, 6.75], [0.39, 6.22, 7.14], [3.18, 2.07, 7.5], [0.2, 8.27, 7.62], [0.2, 4.17, 7.62], [2.84, 6.22, 7.33], [5.61, 2.07, 7.83], [4.22, 4.7, 8.68], [4.22, 7.74, 8.68], [1.04, 4.44, 9.5], [1.04, 7.99, 9.5], [2.7, 2.07, 9.76], [5.63, 6.22, 10.32], [3.0, 8.28, 10.42], [3.0, 4.16, 10.42], [0.31, 2.07, 10.55], [3.26, 6.22, 11.13], [4.75, 3.59, 11.6], [4.75, 0.56, 11.6], [1.8, 3.64, 12.2], [1.8, 0.51, 12.2], [0.28, 6.22, 12.66], [3.27, 2.07, 13.25], [0.0, 0.0, 13.33], [0.0, 4.15, 13.33], [2.69, 6.22, 13.41], [5.67, 2.07, 14.01], [4.15, 4.66, 14.46], [4.15, 7.78, 14.46], [1.18, 4.66, 15.09], [1.18, 7.78, 15.09], [2.7, 2.07, 15.55], [5.67, 6.22, 16.14], [2.98, 0.0, 16.22], [2.98, 4.15, 16.22], [0.29, 2.07, 16.3], [3.26, 6.22, 16.9], [4.78, 3.64, 17.35], [4.78, 0.51, 17.35], [1.8, 3.64, 17.98], [1.8, 0.51, 17.98], [0.28, 6.22, 18.44], [3.27, 2.07, 19.03], [0.0, 0.0, 19.11], [0.0, 4.15, 19.11], [2.69, 6.22, 19.19], [5.67, 2.07, 19.78], [4.15, 4.66, 20.24], [4.15, 7.78, 20.24], [1.22, 4.64, 20.84], [1.22, 7.8, 20.84], [2.73, 2.07, 21.42], [5.67, 6.22, 21.93], [2.99, 8.29, 21.99], [2.99, 4.15, 21.99], [0.23, 2.07, 22.11], [3.19, 6.22, 22.63], [4.94, 3.92, 22.97], [4.94, 0.22, 22.97], [1.91, 3.72, 23.88], [1.91, 0.42, 23.88], [0.33, 6.22, 24.26], [3.12, 2.07, 24.98], [5.95, 8.3, 24.86], [5.95, 4.14, 24.86], [2.7, 6.22, 24.86], [5.37, 2.07, 24.93], [4.17, 4.65, 25.99], [4.17, 7.79, 25.99], [4.27, 7.6, 45.14], [1.29, 7.6, 43.65], [4.27, 0.69, 44.04], [0.18, 0.69, 44.0], [2.41, 0.69, 43.99], [4.27, 7.6, 42.64], [1.28, 7.6, 41.87], [4.27, 7.6, 40.76], [1.29, 0.69, 40.61], [3.09, 0.69, 40.69], [5.44, 0.69, 40.68], [1.29, 7.6, 39.43], [4.27, 7.6, 38.75], [1.29, 7.6, 37.52], [4.27, 0.69, 37.52], [0.12, 0.68, 37.52], [2.45, 0.69, 37.51], [4.27, 7.6, 36.28], [1.29, 7.6, 35.6], [4.27, 7.6, 34.36], [1.29, 0.69, 34.36], [3.1, 0.68, 34.36], [5.43, 0.69, 34.35], [1.29, 7.6, 33.12], [4.27, 7.6, 32.44], [1.29, 7.6, 31.18], [4.27, 0.64, 31.25], [0.13, 0.68, 31.2], [2.46, 0.69, 31.19], [4.27, 7.63, 29.92], [1.29, 7.6, 29.24], [4.25, 7.62, 27.78], [1.31, 0.7, 28.0], [3.14, 0.75, 28.01], [5.43, 0.74, 27.94], [1.26, 7.63, 26.73], [4.27, 2.07, 45.14], [1.29, 2.07, 43.65], [4.27, 3.45, 44.04], [0.18, 3.45, 44.0], [2.41, 3.45, 43.99], [4.27, 2.07, 42.64], [1.28, 2.07, 41.87], [4.27, 2.07, 40.76], [1.29, 3.45, 40.61], [3.09, 3.45, 40.69], [5.44, 3.45, 40.68], [1.29, 2.07, 39.43], [4.27, 2.07, 38.75], [1.29, 2.07, 37.52], [4.27, 3.45, 37.52], [0.12, 3.45, 37.52], [2.45, 3.46, 37.51], [4.27, 2.07, 36.28], [1.29, 2.07, 35.6], [4.27, 2.07, 34.36], [1.29, 3.45, 34.36], [3.1, 3.45, 34.36], [5.43, 3.46, 34.35], [1.29, 2.07, 33.12], [4.27, 2.07, 32.44], [1.29, 2.07, 31.21], [4.27, 3.5, 31.25], [0.13, 3.46, 31.2], [2.46, 3.45, 31.19], [4.29, 2.07, 30.08], [1.27, 2.07, 29.29], [4.32, 2.07, 28.36], [1.31, 3.44, 28.0], [3.14, 3.39, 28.01], [5.43, 3.41, 27.94], [1.39, 2.07, 26.78], [4.27, 4.84, 45.14], [1.29, 4.84, 43.65], [4.27, 6.22, 44.04], [0.18, 6.22, 44.0], [2.41, 6.22, 43.99], [4.27, 4.83, 42.64], [1.28, 4.83, 41.87], [4.27, 4.83, 40.76], [1.29, 6.22, 40.61], [3.09, 6.22, 40.69], [5.44, 6.22, 40.68], [1.29, 4.84, 39.43], [4.27, 4.84, 38.75], [1.29, 4.84, 37.52], [4.27, 6.22, 37.52], [0.12, 6.21, 37.52], [2.45, 6.22, 37.51], [4.27, 4.84, 36.28], [1.29, 4.84, 35.6], [4.27, 4.84, 34.36], [1.29, 6.22, 34.36], [3.1, 6.21, 34.36], [5.43, 6.22, 34.35], [1.29, 4.84, 33.12], [4.27, 4.84, 32.44], [1.29, 4.84, 31.18], [4.27, 6.22, 31.1], [0.13, 6.22, 31.19], [2.46, 6.22, 31.19], [4.27, 4.81, 29.92], [1.29, 4.83, 29.24], [4.25, 4.81, 27.78], [1.25, 6.22, 27.99], [3.08, 6.22, 27.91], [5.4, 6.22, 27.94], [1.26, 4.81, 26.73]], "largest_force_eV_per_A": 0.041}, "notes_on_the_results": {"warnings": ["In the slab of GeO₂, the elements' potentials have shifted from the bulk's by amounts that differ by 0.27 eV, and their mean places its edges."]}, "run_times": ["structure search with the learned potential PET-MAD and D3 (178 atoms): 364 s on 16 vCPUs (Intel Xeon).", "r²SCAN+rVV10 potentials and edges of a bulk crystal in our DFT code (20 atoms): 13 s on 16 vCPUs (AMD EPYC).", "HSE06 band edges of a bulk crystal in our DFT code (20 atoms): 108 s on 60 vCPUs (AMD EPYC).", "r²SCAN+rVV10 potentials and edges of a bulk crystal in our DFT code (6 atoms): 4 s on 16 vCPUs (AMD EPYC).", "HSE06 band edges of a bulk crystal in our DFT code (6 atoms): 5 s on 16 vCPUs (AMD EPYC).", "r²SCAN+rVV10 relaxation of a slab in our DFT code, 3 runs (70 to 178 atoms): 293 to 3,823 s each on 16 vCPUs (Intel Xeon).", "r²SCAN+rVV10 single point of a slab in our DFT code, 2 runs (70 to 178 atoms): 157 to 1,249 s each on 16 vCPUs (Intel Xeon).", "r²SCAN+rVV10 relaxation of a slab in our DFT code (108 atoms): 187 s on 16 vCPUs (Intel Xeon).", "r²SCAN+rVV10 single point of a slab in our DFT code (108 atoms): 282 s on 16 vCPUs (Intel Xeon)."]}